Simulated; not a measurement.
{"formula": "LaNi10Si2", "space_group": "P4/nmm", "property": "plasma frequency and Fermi velocity", "method": {"name": "r²SCAN", "program": "The DFT code and BoltzTraP2 26.3.1", "known_error": "In our tests on 28 metals, its plasma frequencies missed the measured ones by 13% in the median and were mostly too high, most of all in the magnets Fe and FeSn, at 1.7 and 2.6 times the measured."}, "notes": ["BoltzTraP2 interpolated the bands from 1134 irreducible k-points. The sums over the Fermi surface are at 300 K, without spin–orbit coupling. The plasma frequency is Drude's, unscreened. All electrons are taken to have one mean free path λ, which isn't calculated. Correlations that make electrons heavier are left out.", "These are the figures of the magnetic order that is given, and can change much with that order."], "caution": "The crystal's structure or ground state is in some doubt; see the notes after the results.", "values": {"plasma_frequency_eV": 2.09, "rms_fermi_velocity_1e5_m_per_s": 2.01, "resistivity_times_mean_free_path_1e-16_ohm_m2": 25.3, "lowest_plasma_frequency_eV": 1.46, "highest_plasma_frequency_eV": 2.35, "resistivity_times_mean_free_path_along_best_axis_1e-16_ohm_m2": 20.8, "resistivity_times_mean_free_path_along_worst_axis_1e-16_ohm_m2": 44.4}, "structure": {"origin_choice": 2, "cell": {"a": 8.235, "c": 4.651}, "sites": [["La", "2c", 0.25, 0.25, 0.2062], ["Ni", "4d", 0, 0, 0], ["Ni", "8i", 0.25, 0.015, 0.7227], ["Ni", "8i", 0.25, 0.6061, 0.2314], ["Si", "4e", 0, 0, 0.5]], "relaxed_in": "r²SCAN", "starting_structure": "a guess, made by putting other elements into another crystal's structure, and relaxing or resizing it with learned potentials"}, "ground_state": {"method": "r²SCAN", "program": "dft", "energy_above_hull_meV_per_atom": 42, "magnetic_order": "antiferromagnetic", "kind_of_order_is_decided_in_this_method": false}, "notes_on_the_results": {"notes": ["The plasma frequency is 2.35 eV in the ab plane and 1.46 along c, with a root mean square of 2.09. On their own k-mesh, these sums have 0.50 states per eV and atom at the Fermi level.", "The resistivity times λ is 20.8 × 10⁻¹⁶ Ω m² in the ab plane and 44.4 along c, with a harmonic mean of 25.3.", "The remaining notes are on the crystal's structure and ground state.", "The magnetic order is undecided, since the lowest states are too close to rank with confidence. DFT often gives a metal weak moments that the real one lacks, so this one's may not be real."]}, "run_times": {"this_property": ["r²SCAN single point with band energies, 20 runs (26 atoms, 300 k-points, spin-polarised): from 2.5 min (bands at 36 k-points) to 6.7 min (bands at 189 k-points) on 16 vCPUs (Intel Xeon), summing to 91 min.", "BoltzTraP2, band interpolation and Boltzmann transport, 5 runs (26 atoms, 28 bands): from 6 s (180 irreducible k-points) to 17 s (1,134 irreducible k-points) on 4 vCPUs (AMD EPYC), summing to 47 s.", "Together these used 24 vCPU-hours."]}}